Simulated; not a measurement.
{"formula": "Ni5B16", "space_group": "Pmma", "property": "orbital make-up of the electronic states", "method": {"name": "r²SCAN, with Löwdin's projections of the states", "program": "our DFT code", "known_error": "In our tests on 61 crystals, our DFT code and VASP agreed within 0.05 eV on a centre and 1 point on a share nine times in ten, but another choice of orbitals often changes a share by 10 to 60% of itself, and typically moves a centre by 0.1 eV, or by 0.3 for an early metal's d and 0.7 for a metal's p."}, "notes": ["Our DFT code projects the states on free atoms' orbitals, made orthogonal by Löwdin's method, and our own script averages over energy, so counts and shares are approximate.", "A shell's centre is the mean energy of the middle 80% of its filled states, over all its element's atoms, and its marks are the means around their 10% and 90% points. Its count includes its share of the bonds, so a formally empty shell has one too.", "Energies are from the Fermi level, and states are counted down to −12 eV, or −17 for B 2p. A shell may have gaps between its marks, so its centre is a mean and needn't be a level. Weight in a distant band can pull a mark far out, and the centre too.", "Densities of states are of both spins, and are converged to about 5%, except beside narrow peaks and in dips. Those at the Fermi level are averaged over about 0.1 eV, so beside a steep edge they take in its tail.", "The rest of the states lies in shells that aren't named, such as most elements' outer s, or in no orbital, as between the atoms. Most metals' empty p shells aren't projected on, so their neighbours' counts and shares take in part of that weight."], "values": {"filled_shells": {"Ni 3d": {"electrons_per_atom": 8.7, "centre_eV": -3.15, "lower_mark_eV": -5.7, "upper_mark_eV": -1.2}, "B 2p": {"electrons_per_atom": 2.5, "centre_eV": -6.19, "lower_mark_eV": -11.7, "upper_mark_eV": -1.8}}, "states_at_the_fermi_level_per_eV_per_atom": 0.23, "mean_states_per_eV_per_atom_in_ranges_from_the_fermi_level": {"−1.5 to 0 eV": 0.3, "−0.3 to 0 eV": 0.25, "0 to 0.3 eV": 0.22, "0 to 1.5 eV": 0.23}, "shares_at_the_fermi_level_percent": {"Ni 3d": 50, "B 2p": 44, "the rest": 6}, "states_at_the_fermi_level_per_eV_per_atom_of_its_element": {"Ni 3d": 0.49, "B 2p": 0.13}}, "structure": {"cell": {"a": 19.187, "b": 2.922, "c": 5.493}, "sites": [["Ni", "2a", 0, 0, 0], ["Ni", "4i", 0.1508, 0, 0.4206], ["Ni", "4j", 0.1856, 0.5, 0.0432], ["B", "2e", 0.25, 0, 0.2172], ["B", "2f", 0.25, 0.5, 0.3806], ["B", "4i", 0.0669, 0, 0.6943], ["B", "4i", 0.1047, 0, 0.0163], ["B", "4i", 0.1614, 0, 0.7801], ["B", "4j", 0.0086, 0.5, 0.7034], ["B", "4j", 0.069, 0.5, 0.4941], ["B", "4j", 0.0782, 0.5, 0.1814], ["B", "4j", 0.2037, 0.5, 0.6664]], "relaxed_in": "r²SCAN", "starting_structure": "a guess, made by putting other elements into another crystal's structure, and relaxing or resizing it with learned potentials"}, "ground_state": {"method": "r²SCAN", "program": "our DFT code", "energy_above_hull_meV_per_atom": 77, "magnetic_order": "none"}, "notes_on_the_results": {"notes": ["Within 1.5 eV of the Fermi level the density of states, per eV and atom and averaged over about 0.1 eV, is highest (0.38) at the lower end of that range. Within 1.5 eV of the Fermi level it is lowest (0.12) at the upper end of that range."]}, "run_times": {"this_property": ["Our DFT code, r²SCAN single point with density of states (42 atoms, 252 k-points, 1,056-point k-mesh for the density of states): 2.3 min on 16 vCPUs (AMD EPYC)."]}}